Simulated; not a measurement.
{"property": "nucleation of a metal on a surface: a small cluster, flat against heaped", "metal": "Pd", "atoms": 4, "substrate": "monolayer 1T-PtSe₂", "series": ["Pd clusters on monolayer 1T-PtSe₂, by the number of atoms", "Clusters of 4 atoms on monolayer 1T-PtSe₂, by the metal", "Clusters of 4 Pd atoms, by the substrate"], "slab": "It's one free-standing layer. Its cell has 48 atoms.", "method": "Plane-wave PAW DFT in our DFT code, with a dipole correction, a 2×2 k-mesh and 0.03 eV of Gaussian smearing, from which the energies are extrapolated to none. r²SCAN+rVV10 (cutoff 570 eV) chose the structures. PBEsol (420 eV) and rev-vdW-DF2 (420 eV) relaxed those again wherever they give a value, with no wider search. Each of these has its own lattice constant. HSE06+D3(BJ) (420 eV) gives single points on r²SCAN+rVV10's structures. r²SCAN+rVV10 in VASP (600 eV) gives single points on r²SCAN+rVV10's structures, for which two starts of the spins were tried. In our DFT code each final energy had a search for lower electronic states with collinear spins, which doesn't try every magnetic order. There is no spin–orbit, zero-point or thermal term, and no vibrations were calculated. The free atom is in each method's lowest state, which needn't be the real atom's.", "search": "The learned potentials PET-MAD-S v1.6.0 and PET-OMat-S v1.0.0 (with D3) and a third one relaxed 450 random, grown and altered starts, and any that split or came within 4.3 Å of its periodic image was dropped. r²SCAN+rVV10 at 450 eV on a 1×1 k-mesh shifted off Γ began to relax 20 of their low structures, and went on with 7, of which 4 had the full settings. A potential also chose some of the relaxations' steps, but every structure here ends on DFT's own forces (at most 0.06 eV/Å, or 0.08 in the other relaxed methods).", "definitions": "A cluster is heaped if an atom sits on top of others, or stands over 1.2 Å above one and clearly further from the slab, so an upright one counts. Any other is called flat, and can be tilted, puckered or even three-dimensional. Either may be a saddle. One under which a bond of the slab has parted counts apart, as reacted. Reactions, alloying and defects weren't searched for. But for their difference, the energies are of the lower of flat and heaped, and a positive binding is a gain.", "known_errors": "This method missed our own marks against measurements. In r²SCAN+rVV10, dimers' binding on metals had a median error of 47% (0.09 eV; always guessing the measured median gives 34%), too strong in 6 of 14, with the right sign in 10 of 11 changes over 0.1 eV. Lone atoms' binding, nearly all on metals, had a median error of 26% (0.53 eV; always guessing the measured median gives 15%), too strong in 21 of 26, with the right sign in 48 of 62 changes over 0.1 eV. Whether the flat cluster of six is the lower gave the observed wetting in 50 of 59 pairs, and wrongly said 'wets' in 9 and 'does not wet' in 0, while guessing that metals alone are wetted gets 50. No nitride, silica or passivated face was among these. A search of twice the effort from another seed, on 25 random pairs of this sort, ended over 0.1 eV lower for 8 of 129 structures and as much higher for 1 (by at most 1.2 eV, or 11% of that one's binding against free atoms). It found 6 forms that the first hadn't, and missed 3. With a denser mesh (and a metal one layer thicker) or a wider sheet, the binding per atom of 12 clusters of four against free atoms moved by at most 0.09 eV (2%). Heaped less flat moved by at most 0.11 eV (10% of its mean size), but for one case whose new search missed the lowest heap, by 2.0 eV.", "doubts": ["Bulk Pd is magnetic in r²SCAN+rVV10, which the real metal isn't.", "Some of these results are doubtful; see the notes after them."], "energies_eV": {"heaped less flat, for the whole cluster (positive if flat is lower)": {"r²SCAN+rVV10": 0.29, "PBEsol": 0.3, "rev-vdW-DF2": 0.22, "HSE06+D3(BJ)": 0.48, "r²SCAN+rVV10 in VASP": 0.29}, "binding per atom, against lone adatoms": {"r²SCAN+rVV10": 0.31, "PBEsol": 0.3, "rev-vdW-DF2": 0.27, "HSE06+D3(BJ)": 0.25}, "binding of the last atom, against a lone adatom": {"r²SCAN+rVV10": 0.51, "PBEsol": 0.49, "rev-vdW-DF2": 0.45}, "energy per atom over the bulk metal": {"r²SCAN+rVV10": 1.41, "PBEsol": 1.3, "rev-vdW-DF2": 1.29}, "binding per atom, against free atoms": {"r²SCAN+rVV10": 3.03, "PBEsol": 3.14, "rev-vdW-DF2": 2.73, "HSE06+D3(BJ)": 2.57, "r²SCAN+rVV10 in VASP": 3.01}, "binding against two clusters, of 2 and 2 atoms": {"r²SCAN+rVV10": 0.81, "PBEsol": 0.83, "rev-vdW-DF2": 0.72, "HSE06+D3(BJ)": 0.68}}, "agreement_on_the_sign": {"heaped less flat, for the whole cluster (positive if flat is lower)": "all 4 methods agree", "binding per atom, against lone adatoms": "all 4 methods agree"}, "structures_in_r²SCAN+rVV10": {"surface_cell_ang": [[14.74, 0.0], [7.37, 12.76]], "flat": {"shape": "planar", "raised_atoms": 0, "distances_between_neighbours_ang": [2.76, 2.77, 2.81, 2.82, 2.97], "each_atom's_nearest_in_the_slab_ang": ["Se 2.40, Se 2.63", "Se 2.45, Se 2.61, Se 2.62", "Se 2.40, Se 2.64", "Se 2.45, Se 2.45"], "heights_over_the_clean_slab's_highest_atom_but_H_ang": [1.49, 1.37, 1.5, 1.58], "largest_move_of_a_slab_atom_but_H_ang": 0.29, "bader_charge_e": 0.2, "atoms'_Hirshfeld_moments_muB": [0.0, 0.0, 0.0, 0.0], "moment_of_the_cell_muB": 0.0, "highest_filled_and_lowest_empty_level_on_the_mesh_from_the_vacuum_eV": [-5.05, -4.56], "binding_within_the_cluster_lifted_off_and_frozen_eV": 5.56, "binding_of_that_frozen_cluster_to_the_slab_eV": 6.54, "distance_to_its_periodic_image_ang": 10.9, "atoms_from_its_middle_ang": ["Pd 1.49 -0.02 0.01", "Pd 0.00 2.37 -0.11", "Pd -1.48 -0.01 0.01", "Pd 0.00 -2.34 0.09"], "nearest_slab_atoms_ang": ["Se 0.00 0.57 -1.78", "Se 1.84 -2.54 -1.51", "Se -1.85 -2.54 -1.51", "Se -1.78 3.71 -1.49", "Se 1.77 3.71 -1.50", "Se 3.59 0.54 -1.48", "Se -3.59 0.53 -1.48", "Pt 0.00 2.73 -3.03", "Pt 1.87 -0.52 -3.00", "Pt -1.87 -0.52 -3.01", "Pt 0.00 -3.69 -2.82"]}, "heaped": {"shape": "three-dimensional", "raised_atoms": 1, "distances_between_neighbours_ang": [2.6, 2.6, 2.6, 3.12, 3.13, 3.14], "each_atom's_nearest_in_the_slab_ang": ["Se 2.40, Se 2.63, Se 2.64", "Se 2.40, Se 2.63, Se 2.64", "Se 3.45", "Se 2.40, Se 2.64, Se 2.64"], "heights_over_the_clean_slab's_highest_atom_but_H_ang": [1.37, 1.37, 3.24, 1.37], "largest_move_of_a_slab_atom_but_H_ang": 0.2, "bader_charge_e": 0.18, "atoms'_Hirshfeld_moments_muB": [0.0, 0.0, 0.0, 0.0], "moment_of_the_cell_muB": 0.0, "highest_filled_and_lowest_empty_level_on_the_mesh_from_the_vacuum_eV": [-5.01, -4.57], "binding_within_the_cluster_lifted_off_and_frozen_eV": 6.52, "binding_of_that_frozen_cluster_to_the_slab_eV": 5.3, "distance_to_its_periodic_image_ang": 11.6, "atoms_from_its_middle_ang": ["Pd 1.56 -0.91 -0.47", "Pd -0.01 1.81 -0.47", "Pd 0.01 0.00 1.40", "Pd -1.56 -0.90 -0.47"], "nearest_slab_atoms_ang": ["Se 0.00 0.00 -2.04", "Se -1.79 3.18 -1.83", "Se 1.85 -3.14 -1.83", "Se 1.79 3.18 -1.83", "Se 3.65 -0.04 -1.83", "Se -1.86 -3.14 -1.83", "Se -3.65 -0.04 -1.83", "Pt 0.00 2.18 -3.32", "Pt 1.89 -1.09 -3.32", "Pt -1.89 -1.09 -3.32"]}}, "states_in_HSE06+D3(BJ)": {"flat": {"moment_of_the_cell_muB": 0.0, "highest_filled_and_lowest_empty_level_on_the_mesh_from_the_vacuum_eV": [-5.23, -4.41]}, "heaped": {"moment_of_the_cell_muB": 0.0, "highest_filled_and_lowest_empty_level_on_the_mesh_from_the_vacuum_eV": [-5.29, -4.42]}, "clean slab": {"band_edges_from_the_vacuum_on_a_3x3_mesh_through_Gamma_eV": [-6.08, -4.12]}, "D3's_part_of_heaped_less_flat_which_can_jump_with_coordination_eV": 0.21}, "lone_adatom": {"binding_against_the_free_atom_eV": {"r²SCAN+rVV10": 2.71, "PBEsol": 2.84, "rev-vdW-DF2": 2.46, "HSE06+D3(BJ)": 2.31}, "in_r²SCAN+rVV10": {"each_atom's_nearest_in_the_slab_ang": ["Se 2.51, Se 2.52, Se 2.52, Pt 2.84"], "heights_over_the_clean_slab's_highest_atom_but_H_ang": [1.39], "largest_move_of_a_slab_atom_but_H_ang": 0.12, "bader_charge_e": 0.13, "atoms'_Hirshfeld_moments_muB": [0.0], "moment_of_the_cell_muB": 0.0, "highest_filled_and_lowest_empty_level_on_the_mesh_from_the_vacuum_eV": [-5.38, -4.49]}}, "free_atom's_unpaired_electrons": {"r²SCAN+rVV10": 0.0, "PBEsol": 0.0, "rev-vdW-DF2": 0.0, "HSE06+D3(BJ)": 0.0, "r²SCAN+rVV10 in VASP": 0.0}, "bulk_metal_cohesive_energy_eV": {"r²SCAN+rVV10": 4.44, "PBEsol": 4.44, "rev-vdW-DF2": 4.02}, "clean_slab_in_r²SCAN+rVV10": {"band_edges_from_the_vacuum_on_a_3x3_mesh_through_Gamma_eV": [-5.95, -4.36]}, "other_runs": "Those of the lone adatom, the clean slab and the other references are in this pair's record of two atoms, and each smaller cluster's in its own.", "notes_on_the_results": {"doubts": ["With 2 and 3 Pd a reacted structure lies lower in r²SCAN+rVV10, so the intact ones that the energies use are only metastable."]}, "run_times": ["relaxations with a learned potential, and not DFT, 5 runs (52 atoms): 1 to 26 s each on one shared H100.", "search for a cluster's structures on the learned potential PET-MAD-S v1.6.0 (52 atoms): 266 s on 8 vCPUs (AMD EPYC).", "search for a cluster's structures on the learned potential PET-OMat-S v1.0.0 (52 atoms): 174 s on 8 vCPUs (Intel Xeon).", "r²SCAN+rVV10 points of a first look at a cluster, in our DFT code, 10 runs (52 atoms): 11 to 14 s each on one H100.", "r²SCAN+rVV10 points of a first look at a cluster (first steps chosen on PET-MAD-S v1.6.0, corrected to them), in our DFT code, 4 runs (52 atoms): 19 to 29 s each on one H100.", "r²SCAN+rVV10 points of a first look at a cluster (first steps chosen on PET-OMat-S v1.0.0, corrected to them), in our DFT code, 6 runs (52 atoms): 17 to 22 s each on one H100.", "r²SCAN+rVV10 points that relax a cluster (first steps chosen on PET-MAD-S v1.6.0, corrected to them), in our DFT code, 2 runs (52 atoms): 14 to 19 s each on one H100.", "r²SCAN+rVV10 points that relax a cluster (first steps chosen on PET-OMat-S v1.0.0, corrected to them), in our DFT code, 3 runs (52 atoms): 18 to 31 s each on one H100.", "r²SCAN+rVV10 points that relax a cluster, in our DFT code, 2 runs (52 atoms): 11 s each on one H100.", "r²SCAN+rVV10 points that relax a cluster, with the search for lower states (first steps chosen on PET-MAD-S v1.6.0, corrected to them), in our DFT code, 2 runs (52 atoms): 43 to 53 s each on one H100.", "r²SCAN+rVV10 points that relax a cluster, with the search for lower states (first steps chosen on PET-OMat-S v1.0.0, corrected to them), in our DFT code (52 atoms): 58 s on one H100.", "r²SCAN+rVV10 points that relax a cluster, with the search for lower states, in our DFT code (52 atoms): 62 s on one H100.", "PBEsol points that relax a cluster, with the search for lower states (first steps chosen on PET-MAD-S v1.6.0, corrected to them), in our DFT code, 2 runs (52 atoms): 25 to 28 s each on one H100.", "rev-vdW-DF2 points that relax a cluster, with the search for lower states (first steps chosen on PET-MAD-S v1.6.0, corrected to them), in our DFT code, 2 runs (52 atoms): 24 to 38 s each on one H100.", "HSE06+D3(BJ) single point of a cluster on its slab, with the search for lower states, in our DFT code, 2 runs (52 atoms): 50 to 52 s each on one H100.", "r²SCAN+rVV10 single points of a cluster lifted off its slab, with the search for lower states, in our DFT code, 2 runs (4 atoms): 15 to 18 s each on one H100."]}